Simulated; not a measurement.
{"property": "nucleation of a metal on a surface: a small cluster, flat against heaped", "metal": "Ru", "atoms": 2, "substrate": "θ-TaN(0001), with a full layer of NH in the places of the next N", "series": ["Ru clusters on θ-TaN(0001), with a full layer of NH in the places of the next N, by the number of atoms", "Clusters of 2 atoms on θ-TaN(0001), with a full layer of NH in the places of the next N, by the metal", "Clusters of 2 Ru atoms, by the substrate"], "slab": "The slab was cut from the bulk crystal, with 7 atomic layers, and Ta outermost on both sides before its top was covered. The lowest 3 are held at the bulk's places. Its cell has 108 atoms. θ-TaN has the structure of WC, and isn't the usual hexagonal phase, ε. Barrier films are mostly cubic or amorphous. The full, ordered layer is an idealised ending.", "method": "Plane-wave PAW DFT, with a dipole correction, a 3×3 k-mesh and 0.15 eV of Gaussian smearing, from which the energies are extrapolated to none. PBEsol (cutoff 510 eV) chose the structures. r²SCAN+rVV10 (510 eV) and RPBE (510 eV) relaxed those again wherever they give a value, with no wider search. All are on r²SCAN+rVV10's lattice. In the DFT code each final energy had a search for lower electronic states with collinear spins, which doesn't try every magnetic order. There is no spin–orbit, zero-point or thermal term, and no vibrations were calculated. The free atom is in each method's lowest state, which needn't be the real atom's.", "search": "The learned potentials PET-MAD-S v1.6.0 and PET-OMat-S v1.0.0 (with D3) and a third one relaxed 406 random, grown and altered starts, some of them as deep as the lone adatom, and any that split or came within 4.3 Å of its periodic image was dropped. PBEsol at 450 eV on a 2×2 k-mesh shifted off Γ began to relax 25 of their low structures, and went on with 15, of which 4 had the full settings. A potential also chose some of the relaxations' steps, but every structure here ends on DFT's own forces (at most 0.06 eV/Å, or 0.08 in the other relaxed methods).", "definitions": "A cluster is heaped if an atom sits on top of others, or stands over 1.2 Å above one and clearly further from the slab, so an upright one counts. Any other is called flat, and can be tilted, puckered or even three-dimensional. Either may be a saddle. One under which a bond of the slab has parted counts apart, as reacted. Reactions, alloying and defects weren't searched for. But for their difference, the energies are of the lower of flat and heaped, and a positive binding is a gain.", "known_errors": "This method missed our own marks against measurements. In r²SCAN+rVV10, dimers' binding on metals had a median error of 47% (0.09 eV; always guessing the measured median gives 34%), too strong in 6 of 14, with the right sign in 10 of 11 changes over 0.1 eV. Lone atoms' binding, nearly all on metals, had a median error of 26% (0.53 eV; always guessing the measured median gives 15%), too strong in 21 of 26, with the right sign in 48 of 62 changes over 0.1 eV. Whether the flat cluster of six is the lower gave the observed wetting in 50 of 59 pairs, and wrongly said 'wets' in 9 and 'does not wet' in 0, while guessing that metals alone are wetted gets 50. No nitride, silica or passivated face was among these. A search of twice the effort from another seed, on 25 random pairs of this sort, ended over 0.1 eV lower for 8 of 129 structures and as much higher for 1 (by at most 1.2 eV, or 11% of that one's binding against free atoms). It found 6 forms that the first hadn't, and missed 3. With a denser mesh (and a metal one layer thicker) or a wider sheet, the binding per atom of 12 clusters of four against free atoms moved by at most 0.09 eV (2%). Heaped less flat moved by at most 0.11 eV (10% of its mean size), but for one case whose new search missed the lowest heap, by 2.0 eV.", "doubts": ["Some of these results are doubtful; see the notes after them."], "note": "Its flat form's atoms differ in height by 1.0 Å, so that form isn't a level layer.", "energies_eV": {"heaped less flat, for the whole cluster (positive if flat is lower)": {"PBEsol": -0.46, "r²SCAN+rVV10": -0.33, "RPBE": -0.77}, "binding per atom, against lone adatoms": {"PBEsol": 0.17, "r²SCAN+rVV10": 0.2, "RPBE": 0.58}, "binding of the last atom, against a lone adatom": {"PBEsol": 0.34, "r²SCAN+rVV10": 0.4, "RPBE": 1.16}, "energy per atom over the bulk metal": {"PBEsol": 3.93, "r²SCAN+rVV10": 3.95, "RPBE": 3.58}, "binding per atom, against free atoms": {"PBEsol": 3.84, "r²SCAN+rVV10": 2.72, "RPBE": 2.39}}, "agreement_on_the_sign": {"heaped less flat, for the whole cluster (positive if flat is lower)": "all 3 methods agree", "binding per atom, against lone adatoms": "all 3 methods agree"}, "reacted_over_the_lowest_intact_in_PBEsol_eV": -2.48, "structures_in_PBEsol": {"surface_cell_ang": [[10.15, 0.0], [-5.07, 8.79]], "flat": {"shape": "a line", "raised_atoms": 0, "distances_between_neighbours_ang": [2.17], "each_atom's_nearest_in_the_slab_ang": ["N 1.93, N 1.99", "N 2.02, H 2.27"], "heights_over_the_clean_slab's_highest_atom_but_H_ang": [1.01, 1.98], "largest_move_of_a_slab_atom_but_H_ang": 0.47, "bader_charge_e": 0.52, "atoms'_Hirshfeld_moments_muB": [0.0, 0.0], "moment_of_the_cell_muB": 0.0, "work_function_eV": 3.26, "binding_within_the_cluster_lifted_off_and_frozen_eV": 4.27, "binding_of_that_frozen_cluster_to_the_slab_eV": 2.94, "distance_to_its_periodic_image_ang": 8.3, "atoms_from_its_middle_ang": ["Ru -0.42 0.88 -0.49", "Ru 0.42 -0.88 0.49"], "nearest_slab_atoms_ang": ["N -1.84 -0.15 -1.29", "N 1.23 1.49 -1.41", "N 1.08 -1.57 -1.30", "H 2.01 -1.80 -0.83", "H 1.79 1.65 -0.55", "H -2.47 -0.25 -0.48", "N -1.42 2.83 -1.38", "H -1.60 3.16 -0.42", "Ta 0.36 -0.12 -2.74", "H -1.41 -2.93 -0.47", "Ta -2.28 1.40 -2.68", "Ta 0.25 2.85 -2.68"]}, "heaped": {"shape": "a line", "raised_atoms": 1, "distances_between_neighbours_ang": [2.03], "each_atom's_nearest_in_the_slab_ang": ["H 3.31", "N 2.04, N 2.04, N 2.04"], "heights_over_the_clean_slab's_highest_atom_but_H_ang": [3.18, 1.15], "largest_move_of_a_slab_atom_but_H_ang": 0.08, "bader_charge_e": 0.29, "atoms'_Hirshfeld_moments_muB": [0.0, 0.0], "moment_of_the_cell_muB": 0.0, "work_function_eV": 3.88, "binding_within_the_cluster_lifted_off_and_frozen_eV": 4.44, "binding_of_that_frozen_cluster_to_the_slab_eV": 3.23, "distance_to_its_periodic_image_ang": 10.1, "atoms_from_its_middle_ang": ["Ru 0.00 0.00 1.02", "Ru 0.00 0.00 -1.02"], "nearest_slab_atoms_ang": ["N -0.87 1.50 -2.10", "N 1.74 0.00 -2.09", "N -0.87 -1.51 -2.09", "H -1.19 2.06 -1.28", "H -1.19 -2.07 -1.28", "H 2.38 0.00 -1.28", "Ta 0.86 1.48 -3.37", "Ta -1.71 0.00 -3.37", "Ta 0.86 -1.48 -3.37", "H -3.35 0.00 -1.13", "H 1.68 2.90 -1.13", "H 1.68 -2.91 -1.13"]}, "reacted": {"shape": "a line", "distances_between_neighbours_ang": [2.4], "each_atom's_nearest_in_the_slab_ang": ["N 1.89, N 2.03, N 2.13", "N 1.90, N 2.02, N 2.13"], "heights_over_the_clean_slab's_highest_atom_but_H_ang": [0.92, 0.92], "slab_bonds_parted": {"N–Ta": 3}, "largest_move_of_a_slab_atom_but_H_ang": 2.24, "bader_charge_e": 0.79, "atoms'_Hirshfeld_moments_muB": [0.0, 0.0], "moment_of_the_cell_muB": 0.0, "work_function_eV": 2.86, "distance_to_its_periodic_image_ang": 8.2, "atoms_from_its_middle_ang": ["Ru -1.04 0.60 0.00", "Ru 1.04 -0.60 0.00"], "nearest_slab_atoms_ang": ["N 0.32 0.56 1.32", "N 0.39 -2.34 -0.80", "N -2.23 -0.83 -0.80", "N 2.96 -0.94 -0.84", "N -2.30 2.10 -0.84", "H -2.57 2.43 0.09", "H 3.39 -1.01 0.09", "H -2.64 -1.33 0.00", "H 0.16 -2.95 0.00", "Ta -0.53 2.06 -2.13", "Ta 2.04 0.57 -2.13", "Ta -0.55 -0.96 -2.14", "H 0.29 0.51 2.34", "Ta 2.03 -2.38 -2.13", "Ta -3.07 0.57 -2.13", "H 0.30 3.47 0.11", "H 2.85 2.00 0.11", "N 0.31 3.51 -0.91", "N 2.88 2.03 -0.91"]}}, "lone_adatom": {"binding_against_the_free_atom_eV": {"PBEsol": 3.67, "r²SCAN+rVV10": 2.52, "RPBE": 1.81}, "in_PBEsol": {"each_atom's_nearest_in_the_slab_ang": ["N 1.92, N 1.92, N 1.92"], "heights_over_the_clean_slab's_highest_atom_but_H_ang": [0.68], "largest_move_of_a_slab_atom_but_H_ang": 0.3, "bader_charge_e": 0.35, "atoms'_Hirshfeld_moments_muB": [0.0], "moment_of_the_cell_muB": 0.0, "work_function_eV": 2.66}}, "free_atom's_unpaired_electrons": {"PBEsol": 4.0, "r²SCAN+rVV10": 4.0, "RPBE": 4.0}, "bulk_metal_cohesive_energy_eV": {"PBEsol": 7.77, "r²SCAN+rVV10": 6.67, "RPBE": 5.98}, "clean_slab_in_PBEsol": {"work_function_eV": 2.85}, "notes_on_the_results": {"doubts": ["The lone adatom is only metastable. A separate search found one that stretches or opens a bond of the surface, and is more strongly bound by 0.61 eV in r²SCAN+rVV10 (20% of its binding) and 0.66 eV in RPBE (27% of its binding).", "With 2 Ru a reacted structure lies lower in PBEsol, so the intact ones that the energies use are only metastable.", "The program questioned the state or energy of the flat cluster in r²SCAN+rVV10 (lower_energy_magnetic_state) and the clean slab in r²SCAN+rVV10 (lower_energy_magnetic_state).", "The clean slab is magnetic in r²SCAN+rVV10, which may be an artefact, and the energies there include whatever of that magnetism the metal quenches."]}, "run_times": ["relaxations with a learned potential, and not DFT, 6 runs (109 to 110 atoms): 1 to 13 s each on one shared H100.", "search for a cluster's structures on the learned potential PET-MAD-S v1.6.0, 2 runs (109 to 110 atoms): 645 to 907 s each on 8 vCPUs (AMD EPYC).", "search for a cluster's structures on the learned potential PET-OMat-S v1.0.0, 2 runs (109 to 110 atoms): 169 to 456 s each on 8 vCPUs (AMD EPYC, Intel Xeon).", "PBEsol points of a first look at a cluster, in the DFT code, 9 runs (109 to 110 atoms): 134 to 354 s each on 16 vCPUs (AMD EPYC).", "PBEsol points of a first look at a cluster (first steps chosen on PET-MAD-S v1.6.0, corrected to them), in the DFT code, 8 runs (109 to 110 atoms): 168 to 361 s each on 16 vCPUs (AMD EPYC, Intel Xeon).", "PBEsol points of a first look at a cluster (first steps chosen on PET-OMat-S v1.0.0, corrected to them), in the DFT code, 10 runs (109 to 110 atoms): 170 to 238 s each on 16 vCPUs (AMD EPYC, Intel Xeon).", "PBEsol points that relax a cluster, in the DFT code (110 atoms): 1,631 s on 16 vCPUs (Intel Xeon).", "PBEsol points that relax a cluster (first steps chosen on PET-MAD-S v1.6.0, corrected to them), in the DFT code, 2 runs (109 to 110 atoms): 310 to 548 s each on 16 vCPUs (AMD EPYC, Intel Xeon).", "PBEsol points that relax a cluster (first steps chosen on PET-OMat-S v1.0.0, corrected to them), in the DFT code, 2 runs (109 to 110 atoms): 433 to 536 s each on 16 vCPUs (AMD EPYC, Intel Xeon).", "PBEsol points that relax a cluster (first steps chosen on PET-OMat-S v1.0.0, corrected to them), in the DFT code, 2 runs (110 atoms): 110 to 200 s each on 8 vCPUs (AMD EPYC).", "PBEsol points that relax a cluster (first steps chosen on PET-MAD-S v1.6.0, corrected to them), in the DFT code, 2 runs (110 atoms): 110 to 215 s each on 8 vCPUs (AMD EPYC).", "PBEsol points that relax a cluster, with the search for lower states (first steps chosen on PET-MAD-S v1.6.0, corrected to them), in the DFT code (110 atoms): 519 s on 32 vCPUs (Intel Xeon).", "PBEsol points that relax a cluster, with the search for lower states (first steps chosen on PET-OMat-S v1.0.0, corrected to them), in the DFT code (110 atoms): 1,123 s on 32 vCPUs (Intel Xeon).", "PBEsol points that relax a cluster, with the search for lower states, in the DFT code, 2 runs (109 to 110 atoms): 531 to 553 s each on 32 vCPUs (Intel Xeon).", "search for a cluster's structures at the lone adatom's depth, on the learned potential PET-MAD-S v1.6.0, 3 runs (110 atoms): 95 to 171 s each on 16 vCPUs (AMD EPYC).", "search for a cluster's structures at the lone adatom's depth, on the learned potential PET-OMat-S v1.0.0, 3 runs (110 atoms): 59 to 130 s each on 16 vCPUs (AMD EPYC, Intel Xeon).", "PBEsol points of a first look at a cluster (first steps chosen on PET-MAD-S v1.6.0, corrected to them), in the DFT code, 2 runs (110 atoms): 25 to 26 s each on one H100.", "PBEsol points of a first look at a cluster (first steps chosen on PET-OMat-S v1.0.0, corrected to them), in the DFT code, 3 runs (110 atoms): 19 to 26 s each on one H100.", "PBEsol points that relax a cluster (first steps chosen on PET-OMat-S v1.0.0, corrected to them), in the DFT code, 3 runs (110 atoms): 19 to 34 s each on one H100.", "PBEsol points that relax a cluster (first steps chosen on PET-MAD-S v1.6.0, corrected to them), in the DFT code, 2 runs (110 atoms): 22 to 52 s each on one H100.", "PBEsol points that relax a cluster, with the search for lower states (first steps chosen on PET-MAD-S v1.6.0, corrected to them), in the DFT code (110 atoms): 63 s on one H100.", "r²SCAN+rVV10 points that relax a cluster, with the search for lower states (first steps chosen on PET-MAD-S v1.6.0, corrected to them), in the DFT code (110 atoms): 4,740 s on 32 vCPUs (Intel Xeon).", "RPBE points that relax a cluster, with the search for lower states (first steps chosen on PET-MAD-S v1.6.0, corrected to them), in the DFT code (110 atoms): 1,688 s on 32 vCPUs (Intel Xeon).", "PBEsol single points of a cluster lifted off its slab, with the search for lower states, in the DFT code, 2 runs (2 atoms): 25 to 42 s each on 8 vCPUs (AMD EPYC).", "r²SCAN+rVV10 points that relax a cluster, with the search for lower states (first steps chosen on PET-OMat-S v1.0.0, corrected to them), in the DFT code (110 atoms): 3,238 s on 32 vCPUs (AMD EPYC).", "RPBE points that relax a cluster, with the search for lower states (first steps chosen on PET-OMat-S v1.0.0, corrected to them), in the DFT code (110 atoms): 902 s on 32 vCPUs (AMD EPYC).", "r²SCAN+rVV10 relaxation of a clean slab (108 atoms): 5,467 s on 16 vCPUs (AMD EPYC).", "PBEsol relaxation of a clean slab, 2 runs (108 atoms): 94 to 536 s each on 16 vCPUs (AMD EPYC).", "test of whether clusters break a slab's bonds, on the learned potential PET-MAD-S v1.6.0 (112 atoms): 338 s on 4 vCPUs (AMD EPYC).", "test of whether clusters break a slab's bonds, on the learned potential PET-OMat-S v1.0.0 (112 atoms): 264 s on 4 vCPUs (AMD EPYC).", "drawing of a cluster's random starts, 14 runs (109 to 114 atoms): 2 to 4 s each on 4 vCPUs (AMD EPYC).", "PBEsol points that relax a cluster, in the DFT code (109 atoms): 229 s on 8 vCPUs (AMD EPYC).", "r²SCAN+rVV10 points that relax a cluster, with the search for lower states, in the DFT code (109 atoms): 2,582 s on 32 vCPUs (Intel Xeon).", "RPBE relaxation of a clean slab, 2 runs (108 atoms): 120 to 1,288 s each on 16 vCPUs (AMD EPYC).", "RPBE points that relax a cluster, with the search for lower states, in the DFT code (109 atoms): 986 s on 32 vCPUs (AMD EPYC).", "PBEsol single point of a clean slab, with the search for lower states, in the DFT code (108 atoms): 505 s on 16 vCPUs (AMD EPYC).", "PBEsol states of a free atom in the DFT code (1 atoms): 14 s on 8 vCPUs (AMD EPYC).", "PBEsol relaxation of a bulk metal in the DFT code (2 atoms): 10 s on 8 vCPUs (AMD EPYC).", "r²SCAN+rVV10 single point of a clean slab, with the search for lower states, in the DFT code (108 atoms): 3,111 s on 16 vCPUs (AMD EPYC).", "r²SCAN+rVV10 states of a free atom in the DFT code (1 atoms): 43 s on 8 vCPUs (AMD EPYC).", "r²SCAN+rVV10 relaxation of a bulk metal in the DFT code (2 atoms): 17 s on 8 vCPUs (AMD EPYC).", "RPBE single point of a clean slab, with the search for lower states, in the DFT code (108 atoms): 939 s on 16 vCPUs (AMD EPYC).", "RPBE states of a free atom in the DFT code (1 atoms): 18 s on 8 vCPUs (AMD EPYC).", "RPBE relaxation of a bulk metal in the DFT code (2 atoms): 10 s on 8 vCPUs (AMD EPYC)."]}